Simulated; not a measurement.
{"formula": "Ba5BiAt5", "space_group": "C2/m", "property": "Bader charges", "method": {"name": "r²SCAN+rVV10, with Bader's analysis of the density", "program": "our DFT code", "known_error": "In our tests on over 100 crystals, our DFT code's and VASP's mean charges of an element differed by 0.01 e in the median, and by about 0.3 e at most, in perchlorates, where our DFT code's match a calculation with all the electrons."}, "notes": ["Sites are numbered by element in the order of the structure's list, and are given only where an element's atoms differ by 0.05 e or more.", "A Bader charge is not an oxidation state: in a salt it's usually smaller, and in an alloy it also counts how the atoms share the space.", "Our own script averages the atoms' charges, and gives any maximum of the density on a bond between two like atoms of a non-metal or metalloid to those atoms.", "Electrons between the atoms, as in an electride, count as an atom's unless the density has a maximum there.", "The values leave out spin–orbit coupling.", "The remaining notes are on the crystal's structure and ground state.", "Nearly all the compounds of At from which the hull is built are copies of like elements' compounds, so a missing competing phase is likelier than usual.", "Spin–orbit coupling, left out unless a result names it, is strong in At. In our r²SCAN tests it raised four astatides' formation energies by 0.2 eV per At atom, lowered KAtF₄'s by as much, and narrowed the astatides' gaps by up to 0.9 eV."], "values": {"mean_charges_e": {"Ba": 1.25, "Bi": -1.96, "At": -0.86}, "charges_of_unlike_sites_e": {"At1": -0.81, "At2": -0.89, "At3": -0.86}, "mean_basin_volumes_Å3": {"Ba": 32.0, "Bi": 63.4, "At": 60.5}}, "structure": {"cell": {"a": 15.684, "b": 7.093, "c": 10.089, "beta": 108.84}, "sites": [["Ba", "2a", 0, 0, 0], ["Ba", "4i", 0.3336, 0, 0.1526], ["Ba", "4i", 0.3421, 0, 0.6806], ["Bi", "2b", 0, 0.5, 0], ["At", "2d", 0, 0.5, 0.5], ["At", "4i", 0.1562, 0, 0.8085], ["At", "4i", 0.1654, 0, 0.3442]], "relaxed_in": "r²SCAN+rVV10", "starting_structure": "a guess, made by putting other elements into another crystal's structure, with its cell estimated from like compounds, by learned potentials and a fit to DFT's volumes"}, "ground_state": {"method": "r²SCAN+rVV10", "program": "our DFT code", "energy_above_hull_meV_per_atom": 23, "magnetic_order": "none"}, "run_times": {"this_property": ["Our DFT code, r²SCAN+rVV10 single point with Bader charges (11 atoms, 200 k-points): 51 s on 16 vCPUs (Intel Xeon)."]}}